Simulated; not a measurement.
{"formula": "Cm2SnS5", "space_group": "Pbam", "property": "magnetic ground state among collinear orders", "method": {"name": "r²SCAN", "program": "dft", "known_error": "On compounds of Ce, Yb and the actinides in our tests, it told rightly whether a magnet has a net moment or is an antiferromagnet in 29 of 41, and gave moments to 30 of 43 that have no magnetic order."}, "notes": ["The moments are spins alone, and a site's is that within a sphere whose radius is about 0.4 of its atom's shortest bond.", "The values with spin–orbit coupling rest on a further run, with no atom moved and the spins started along c. All the others leave it out.", "Nearly all the compounds of Cm from which the hull is built are copies of like elements' compounds, so a missing competing phase is likelier than usual."], "caution": "Some of these results are doubtful; see the notes after them.", "structure": {"cell": {"a": 7.839, "b": 11.404, "c": 3.869}, "sites": [["Cm", "4g", 0.0365, 0.3271, 0], ["Sn", "2b", 0, 0, 0.5], ["S", "2d", 0, 0.5, 0.5], ["S", "4g", 0.1723, 0.0904, 0], ["S", "4h", 0.1698, 0.8055, 0.5]], "relaxed_in": "r²SCAN", "starting_structure": "a guess, made by putting other elements into another crystal's structure, with its cell estimated from like compounds, by learned potentials and a fit to DFT's volumes"}, "values": {"magnetic_order": "antiferromagnetic", "kind_of_order_is_decided_in_this_method": true, "net_moment_μB_per_formula_unit": 0.0, "site_moments_μB": {"Cm": [6.7, -6.7]}, "with_spin_orbit": {"sizes_of_spin_moments_μB": {"Cm": 6.53}}, "without_it_on_the_same_k_points": {"sizes_of_spin_moments_μB": {"Cm": 6.7}}, "list_of_orders": [{"order": "the ground state's order (spins opposed in none of the Cm–Cm pairs at 3.87 Å, all at 3.99 Å, all at 4.30 Å, all at 5.55 Å and all at 5.78 Å)", "energy_meV_per_magnetic_atom": -10.8}, {"order": "spins opposed in all of the Cm–Cm pairs at 3.87 Å, none at 3.99 Å, all at 4.30 Å, all at 5.55 Å and none at 5.78 Å", "energy_meV_per_magnetic_atom": -9.1}, {"order": "spins opposed in none of the Cm–Cm pairs at 3.87 Å, all at 3.99 Å, half at 4.30 Å, all at 5.55 Å and half at 5.78 Å", "energy_meV_per_magnetic_atom": -8.3}, {"order": "spins opposed in all of the Cm–Cm pairs at 3.87 Å, none at 3.99 Å, half at 4.30 Å, all at 5.55 Å and half at 5.78 Å", "energy_meV_per_magnetic_atom": -8.1}, {"order": "parallel spins", "energy_meV_per_magnetic_atom": 0}]}, "ground_state": {"method": "r²SCAN", "program": "dft", "energy_above_hull_meV_per_atom": 0}, "notes_on_the_results": {"notes": ["By their coarse meshes of k-points, the list's energies can be several meV off.", "Spins are parallel out to 3.87 Å, and opposed in all of the Cm–Cm pairs at 3.99 Å and in all at 4.30 Å. The spins form alternating (110) layers, 2.2 to 4.2 Å apart. The pairs that S bridges at over 140° are Cm–S–Cm at 5.55 Å (180°) and 5.78 Å (152°), all opposed.", "This is the lowest state found from 13 collinear starts. The list's distances and energies, per Cm, are from rougher runs with fewer k-points, on the structure relaxed from parallel spins. With the full k-points, and relaxed only where that promised a gain, this state lies 10.7 meV per Cm below parallel spins. Relaxing this order promised next to no gain, so its structure is the one to which the parallel start relaxed. The list leaves out further states, from −8.0 up.", "In r²SCAN, a gap as narrow as this crystal's is often half the real one, or less."]}}